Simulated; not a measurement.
{"title": "Ordered monolayers of R–CH=CH₂ (R = 1H,1H,2H,2H-perfluorodecyl) on Si(110), with one H on each top Si atom", "method": "Plane-wave PAW DFT in VASP 6.6.1, at 0 K with no vibrations. rev-vdW-DF2 relaxed the structures, and r²SCAN+rVV10, optB88-vdW and BEEF-vdW are single points on those. The three vdW-DFs use VASP's recommended PAW datasets at 500 eV, and r²SCAN+rVV10 harder ones at 600 eV. The single points have real-space projectors, a dipole correction and on a metal a finer mesh of k-points than the relaxations. Smearing is Gaussian, of 0.15 eV on a metal and otherwise 0.03, and energies are extrapolated to none. At each density, rigid molecules with extended chains were packed from random starts, the learned potential PET-MAD-S with D3 relaxed and varied the best of those, and DFT relaxed the lowest few. The free molecule is the lowest of up to four conformers, with its chain extended.", "known_errors": "This kind of calculation missed our marks against measured monolayers, each of which was compared at its measured density, or else at the one with the lowest energy per molecule. For 33 layers the change of work function was off by 0.5 to 0.6 eV (69 to 87%, by the functional), mostly too negative, which is about as poor as guessing one value. Only 8 of those were measured from a clean face, and there rev-vdW-DF2 was off by 0.4 eV (56%). The tilts of 22 were off by 23° (109%), mostly too large. The thicknesses of 13 were off by 18%, and the densities of 18 by 19%, both mostly too small. The energies are unchecked. A second, harder search of 55 random layers found a packing over 0.1 eV lower for 3 of them, by up to 0.3 eV (16%). It moved their changes of work function, which depend strongly on the packing, by about 0.14 eV (12%) on average, and by up to 1.6 eV. Finer k-points moved 16 layers' energies by at most 0.02 eV (0.3% on average). The layer is a perfect crystal with at most three molecules in its cell, on a flat face. So small a cell can space the heads unevenly, which overstates a layer's crowding. A real layer has disordered chains, domains and pinholes, and may rebuild the face, as thiolates do on Cu, Ag and Au by binding adatoms. The search started from the stated form of the head, with acidic protons free to move, so another form may be lower. No barrier to forming the layer, or to its falling apart, was calculated. The energies leave out the entropy that a gas loses on binding, and any solvent, so they don't by themselves say which density forms. ", "face": {"name": "Si(110), with one H on each top Si atom", "made": "The slab was cut from the bulk crystal, with 5 atomic layers and an H-capped back. The lowest layer and its H are held. It keeps the lattice constants of r²SCAN+rVV10, and was relaxed again in each layer's own cell."}, "molecule": {"formula": "C₁₂H₇F₁₇", "smiles": "C=CCCC(F)(F)C(F)(F)C(F)(F)C(F)(F)C(F)(F)C(F)(F)C(F)(F)C(F)(F)F", "R": "1H,1H,2H,2H-perfluorodecyl"}, "equation": "Si–H* + R–CH=CH₂ → Si–CH₂CH₂R*", "notation": "* marks what is on the face, and a negative energy is downhill from the clean face and the gas. A tilt is from the face's normal, and the thickness runs from the clean face's highest atom to each molecule's highest, both other than H, and is averaged over the cell's molecules. The change of work function is that of the vacuum level over the face, against that under the slab. It leaves out band bending.", "layers": [{"molecules_per_nm²": 3.19, "area_per_molecule_Å²": 31.3, "molecules_in_the_cell": 2, "k_points": "2×3", "energy_of_the_equation_per_molecule_eV": {"rev-vdW-DF2": -2.06, "r²SCAN+rVV10": -2.28, "optB88-vdW": -2.53, "BEEF-vdW": -2.01}, "energy_per_area_in_rev-vdW-DF2_eV_per_nm²": -6.6, "change_of_work_function_eV": {"rev-vdW-DF2": 0.61, "r²SCAN+rVV10": 0.62, "optB88-vdW": 0.61, "BEEF-vdW": 0.62}, "tilt_of_each_tail_degrees": [37, 36], "thickness_Å": 13.9, "gauche_bonds_within_the_cell's_tails": 0, "each_molecule's_bonds_to_the_face_Å": ["C–Si 1.92", "C–Si 1.92"], "packings_relaxed_with_the_potential": 80, "DFT's_other_packings_above_it_eV_per_molecule": [0.03, 0.06]}, {"molecules_per_nm²": 2.39, "area_per_molecule_Å²": 41.8, "molecules_in_the_cell": 1, "k_points": "2×3", "energy_of_the_equation_per_molecule_eV": {"rev-vdW-DF2": -2.05, "r²SCAN+rVV10": -2.23, "optB88-vdW": -2.52, "BEEF-vdW": -1.99}, "energy_per_area_in_rev-vdW-DF2_eV_per_nm²": -4.9, "change_of_work_function_eV": {"rev-vdW-DF2": -0.24, "r²SCAN+rVV10": -0.22, "optB88-vdW": -0.24, "BEEF-vdW": -0.23}, "tilt_of_each_tail_degrees": [55], "thickness_Å": 11.4, "gauche_bonds_within_the_cell's_tails": 0, "each_molecule's_bonds_to_the_face_Å": ["C–Si 1.92"], "packings_relaxed_with_the_potential": 80, "DFT's_other_packings_above_it_eV_per_molecule": [0.02, 0.1]}], "between_the_densities": {"molecules_per_nm²_with_the_lowest_energy_per_molecule": {"rev-vdW-DF2": 3.19, "r²SCAN+rVV10": 3.19, "optB88-vdW": 3.19, "BEEF-vdW": 3.19}, "one_density_is_within_0.05_eV_of_the_lowest_in_every_method": true, "energy_of_each_added_molecule_eV": {"from 2.39 to 3.19 per nm²": {"rev-vdW-DF2": -2.1, "r²SCAN+rVV10": -2.4, "optB88-vdW": -2.6, "BEEF-vdW": -2.1}}, "note": "An added molecule's energy is a small difference between two layers, which magnifies their errors several times."}, "structure_of_one_layer": {"molecules_per_nm²": 2.39, "cell_Å": [[7.687, 0.0, 0.0], [0.0, 5.436, 0.0], [0.0, 0.0, 48.0]], "atoms_Å": ["Si 1.92 4.08 2.21 held", "H 1.92 3.20 1.00 held", "Si 0.00 0.00 2.21 held", "H 0.00 0.87 1.00 held", "Si -0.00 1.36 4.14", "Si 1.92 2.72 4.14", "Si 1.93 4.07 6.06", "Si 0.00 5.43 6.06", "Si 3.84 1.34 8.06", "Si 1.93 2.73 8.00", "Si 5.77 4.07 9.90", "H 5.86 3.21 11.13", "Si 3.85 5.43 10.02", "Si 5.77 4.08 2.21 held", "H 5.77 3.20 1.00 held", "Si 3.84 0.00 2.21 held", "H 3.84 0.87 1.00 held", "Si 3.84 1.35 4.15", "Si 5.76 2.72 4.14", "Si 5.76 4.07 6.07", "Si 3.84 5.44 6.09", "Si 0.00 1.37 7.97", "Si 5.76 2.71 7.99", "Si 1.90 4.10 9.91", "H 1.82 3.18 11.11", "Si -0.02 5.45 9.89", "H -0.06 0.93 11.09", "C 4.03 0.97 11.66", "C 3.66 0.17 12.92", "C 2.15 0.17 13.17", "C 1.74 -0.71 14.35", "C 0.25 -0.98 14.36", "F -0.12 -1.77 13.29", "F -0.46 0.20 14.24", "C -0.22 -1.69 15.67", "F 0.47 -2.88 15.75", "F 0.17 -0.90 16.72", "C -1.75 -1.97 15.83", "F -2.16 -2.78 14.81", "F -2.42 -0.78 15.75", "C -2.14 -2.65 17.20", "F -1.73 -1.85 18.22", "F -1.49 -3.85 17.29", "C -3.68 -2.91 17.38", "F -4.35 -1.73 17.25", "F -4.09 -3.76 16.39", "C -4.07 -3.54 18.77", "F -3.40 -4.72 18.92", "F -3.69 -2.68 19.76", "C -5.60 -3.82 18.94", "F -6.29 -2.65 18.81", "F -6.00 -4.68 17.96", "C -6.02 -4.44 20.31", "F -5.74 -3.61 21.33", "F -5.40 -5.62 20.52", "F -7.36 -4.66 20.28", "H 3.45 1.91 11.62", "H 5.09 1.27 11.71", "H 4.02 -0.87 12.84", "H 4.17 0.61 13.80", "H 1.63 -0.18 12.26", "H 1.79 1.20 13.34", "H 2.24 -1.70 14.29", "H 2.03 -0.25 15.31"]}, "run_times": ["rev-vdW-DF2 relaxation of a molecule in VASP, with the learned potential PET-MAD-S choosing the steps, 2 runs (36 atoms): 497 to 506 s each on 32 vCPUs (AMD EPYC).", "single points of a molecule in VASP, in rev-vdW-DF2, optB88-vdW, BEEF-vdW (36 atoms): 1,509 s on 32 vCPUs (AMD EPYC).", "single points of a molecule in VASP, in r²SCAN+rVV10 (36 atoms): 500 s on 32 vCPUs (AMD EPYC).", "search over packings with the learned potential PET-MAD-S and D3 (114 atoms): 568 s on 32 vCPUs (Intel Xeon).", "rev-vdW-DF2 relaxation in VASP, with the learned potential PET-MAD-S choosing the steps, 6 runs (64 to 114 atoms): 280 to 1,330 s each on 32 vCPUs (AMD EPYC, Intel Xeon).", "rev-vdW-DF2 relaxation in VASP, with the learned potential PET-MAD-S choosing the steps, 6 runs (28 to 42 atoms): 182 to 360 s each on 16 vCPUs (AMD EPYC, Intel Xeon).", "single points in VASP, in rev-vdW-DF2, optB88-vdW, BEEF-vdW, 2 runs (64 to 114 atoms): 365 to 576 s each on 32 vCPUs (Intel Xeon).", "single points in VASP, in r²SCAN+rVV10, 4 runs (28 to 114 atoms): 168 to 645 s each on 32 vCPUs (AMD EPYC).", "single points in VASP, in rev-vdW-DF2, with spin, 2 runs (64 to 114 atoms): 211 to 692 s each on 32 vCPUs (AMD EPYC, Intel Xeon).", "single points in VASP, in rev-vdW-DF2, optB88-vdW, BEEF-vdW, 2 runs (28 to 42 atoms): 245 to 412 s each on 16 vCPUs (AMD EPYC, Intel Xeon).", "search over packings with the learned potential PET-MAD-S and D3 (64 atoms): 276 s on 16 vCPUs (Intel Xeon)."]}